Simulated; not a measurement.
{"material": "P2₁/m V₂O₅(001) on C2/m BaBiO₃(20-1)", "family": "junctions of semiconductors and insulators", "design": {"substrate": "BaBiO3", "film": "V2O5", "fit": 1}, "method": "One abrupt interface between two stoichiometric slabs in vacuum, at 0 K, with the film strained to the substrate. Indices are on the axes of each space group's standard setting. Each crystal was relaxed beforehand in r²SCAN+rVV10 in VASP. The learned potential PET-MAD ranked its faces and endings, and with D3 chose the arrangement, and but for magnetic metals and some other magnets set the film's thinning and inner displacements and each slab's far face, which DFT holds as they are. r²SCAN+rVV10 in our DFT code (PAW, 480 eV, dipole correction) relaxed up to 6 Å on each side of the interface, and the same atoms of each slab alone, for up to three pairs of endings. The values are those of the pair with the highest work of separation less the cost of its two cuts, which is the potential's less what the bare slabs gain in DFT. Band edges are those of the unstrained bulk crystals in HSE06, plus any spin–orbit shift from r²SCAN in VASP, lined up by the atoms' potentials in each slab's middle, and followed to the interface along any field there.", "check_against_measurements": {"summary": "The valence offsets were compared with published measurements on 103 pairs, whatever face was measured, and the conduction offsets on 40, many of them derived from measured gaps. They were 0.91 and 0.93 eV off (root mean square). Half of the valence offsets were within 0.38 eV, but 19 missed by over 1 eV, and the worst by 3.9 eV. Sorted afterwards, those with a face that is said to be made neutral by a partly filled plane, or with a warning of a field, did no better than predicting no change, and those with a gap of over 6 eV were about 1.2 eV off. The work and the dipole are unchecked. About a fifth of the library was added after this comparison: most of its magnets, ordered alloys and semimetals, every crystal of over 24 atoms, and those with Pr, Nd or a noble gas.", "properties": {"valence offset": {"bar": "missed, with a mean error in a change of 0.92 eV, against a bar of 0.35 and 1.76 for predicting no change", "least_change_taken_as_resolved": "0.95 eV"}, "conduction offset": {"bar": "missed, with a mean error in a change of 0.70 eV, against a bar of 0.35 and 1.42 for predicting no change", "least_change_taken_as_resolved": "0.95 eV"}}}, "known_limit": "Our DFT code often warns that a k-mesh, which is shifted off Γ, lacks the crystal's symmetry. For 107 bulk crystals with that warning, the HSE06 gaps were within 0.1 eV of VASP's. Its effect on the slabs is untested.", "warnings": ["Spin–orbit coupling may close or invert BaBiO₃'s gap, which these edges don't allow for, so they may be out by a few tenths of an eV.", "Nothing tests how far the two crystals would react in time, or whether this interface could be grown. Other faces, endings or oxygen contents can give very different values."], "caution": "Some of these results are doubtful; see the notes after them.", "substrate": {"formula": "BaBiO3", "space_group": "C2/m", "lattice_lengths_A": [10.615, 6.133, 6.196], "face": "(20-1)", "cells_in_the_ending": 2, "outer_planes_before_relaxing": "Bi, Ba₂O₄ at 1.1 Å, O₂ at 1.7 Å, Bi₂ at 2.5 Å", "on_the_relaxed_bare_face": "each element's outermost atom lies at a depth of 0.0 Å for Bi, 1.0 Å for O and 1.2 Å for Ba", "hse06_gap_eV": 0.59, "r2scan_rvv10_gap_without_spin_orbit_coupling_eV": 0.24, "spin_orbit_coupling_included": true, "bare_ionisation_energy_eV": 3.75, "bare_electron_affinity_eV": 3.17}, "film": {"formula": "V2O5", "space_group": "P2_1/m", "lattice_lengths_A": [6.248, 3.549, 6.996], "face": "(001)", "cells_in_the_ending": 1, "outer_planes_before_relaxing": "O, VO at 1.5 Å, O₂ at 2.2 Å, V at 2.8 Å", "on_the_relaxed_bare_face": "each element's outermost atom lies at a depth of 0.0 Å for O and 1.5 Å for V", "note": "The lattice lengths are the unstrained crystal's, and the bare levels the strained film's.", "hse06_gap_eV": 2.83, "r2scan_rvv10_gap_without_spin_orbit_coupling_eV": 1.75, "spin_orbit_coupling_included": false, "bare_ionisation_energy_eV": 9.78, "bare_electron_affinity_eV": 6.95}, "fit": "3 cells of V₂O₅(001) on 2 of BaBiO₃(20-1), with [100] along [1-12], in 65.5 Å² and 226 atoms; the film is strained by −0.1% and −1.5% in the plane and +1.1% along its normal", "values": {"valence_offset_eV": -2.05, "conduction_offset_eV": 0.19, "work_of_separation_J_per_m2": 0.75, "shortest_distance_across_A": 2.6, "interface_dipole_eV": 3.97, "alignment": "straddling (type I), with the lower conduction edge in BaBiO₃ and the higher valence edge in BaBiO₃"}, "standard_errors": {"valence_offset_eV": 0.2, "conduction_offset_eV": 0.2, "interface_dipole_eV": 0.2}, "definitions": {"valence_offset_eV": "The film's valence edge less the substrate's.", "conduction_offset_eV": "The film's conduction edge less the substrate's.", "work_of_separation_J_per_m2": "The energy to part the interface into two relaxed slabs, with the film still strained.", "shortest_distance_across_A": "The shortest distance between an atom of the substrate and one of the film.", "interface_dipole_eV": "How far joining raises the film's levels against the substrate's, from where a common vacuum level puts them.", "standard_errors": "Rough allowances for tied endings, a field in a slab, charge in r²SCAN's bands or a semimetal's gap on the k-mesh. They aren't statistical, and leave out the method's own error."}, "search": ["the learned potential PET-MAD, with D3's dispersion, relaxed 32 placings of 2 pairs of endings, and has a work of separation of 0.81 J/m² for this one", "BaBiO₃(20-1) is made neutral by a partly filled outer plane, and ends, before relaxing and in 2 cells of its face, in Bi, Ba₂O₄ at 1.1 Å, O₂ at 1.7 Å, Bi₂ at 2.5 Å", "V₂O₅ ends, before relaxing and in one cell of its face, in O, VO at 1.5 Å, O₂ at 2.2 Å, V at 2.8 Å"], "other_endings": ["in the same DFT with BaBiO₃ ending in Bi, O₂ at 0.8 Å, Ba₂O₄ at 1.4 Å, Bi₂ at 2.5 Å, which ranks 0.06 J/m² behind: valence offset −2.18 eV, conduction offset +0.07 eV, dipole +3.57 eV and work of separation 0.70 J/m², with a bare ionisation energy of 4.04 eV for BaBiO₃ and O–Ba nearest across (its joined cell's furthest atom, of O, moved 0.79 Å; less sure, for charge in r²SCAN's own bands)"], "bonding": "shortest distance across 2.60 Å (O–Bi, the film's atom first); contacts within 1.17 times their covalent radii and 0.7 Å of both atoms' shortest: O–Ba 4.6 per nm² at 2.74–2.84 Å", "structure": {"cell_A": [[-3.067, 5.337, 0.0], [-9.2, -5.337, 0.0], [0.0, 0.0, 60.48]], "symbols": "Bi O O O O Ba Ba O O Bi Bi O O Ba Ba O O O O Bi Bi O O O O Ba Ba O O Bi Bi O O Ba Ba O O O O Bi Bi O O O O Ba Ba O O Bi Bi O O Ba Ba O O O O Bi Bi O O O O Ba Ba O O Bi Bi O O Ba Ba O O O O Bi Bi O O O O Ba Ba O O Bi Bi O O Ba Ba O O O O Bi O O V O O V O O V O O V O O O O V O O V O O V O O V O O O O V O O V O O V O O V O O O O V O O V O O V O O V O O O O V O O V O O V O O V O O O O V O O V O O V O O V O O O O V O O V O O V O O V O O O O V O O V O O V O O V O O O O V O O V O O V O O V O O", "substrate_atoms": 100, "positions_from_the_learned_potential_A": [[-6.1, -3.35, 6.77], [-4.82, 0.88, 7.66], [-8.08, 0.56, 7.85], [-7.88, -4.11, 7.44], [-1.65, 1.18, 8.09], [-9.76, -1.73, 7.82], [-2.96, -1.12, 7.91], [-5.9, -1.84, 8.16], [-3.19, 3.9, 8.09], [-6.18, 0.28, 8.99], [-9.23, -4.98, 9.04], [-6.24, 2.25, 9.83], [-8.96, -3.11, 9.99], [-3.22, 2.1, 10.13], [-6.1, -3.31, 10.39], [-7.44, -0.43, 10.47], [-4.58, -0.28, 10.34], [-1.37, -0.37, 10.54], [-10.65, -0.36, 10.18], [-3.06, -1.48, 11.55], [-9.2, -1.55, 11.57], [-1.58, 2.6, 12.67], [-4.55, 2.6, 12.67], [-7.71, 2.6, 12.67], [-7.62, -2.74, 12.67], [-6.13, 0.28, 12.79], [-9.2, -5.05, 12.79], [-3.07, 0.06, 13.23], [-9.2, 0.06, 13.23], [-3.07, 2.02, 14.07], [-6.13, -3.32, 14.07], [-3.07, 3.97, 14.91], [-6.13, -1.37, 14.91], [-9.2, -1.59, 15.36], [-3.07, -1.59, 15.36], [-4.55, 1.43, 15.48], [-1.58, 1.43, 15.48], [-7.62, -3.91, 15.48], [-7.71, 1.43, 15.48], [-9.2, -5.13, 16.59], [-6.13, 0.2, 16.59], [-7.71, -1.03, 17.69], [-10.69, -1.03, 17.69], [-4.65, 4.31, 17.69], [-4.55, -1.03, 17.69], [-3.07, 2.0, 17.81], [-6.13, -3.34, 17.81], [-9.2, -3.57, 18.26], [-6.13, 1.77, 18.26], [-9.2, -1.61, 19.1], [-3.07, -1.61, 19.1], [-9.2, 0.35, 19.94], [-3.07, 0.35, 19.94], [-6.13, 0.12, 20.38], [-9.2, -5.22, 20.38], [-10.69, -2.19, 20.5], [-7.71, -2.19, 20.5], [-4.55, -2.19, 20.5], [-4.65, 3.14, 20.5], [-6.13, -3.42, 21.61], [-3.07, 1.91, 21.61], [-4.65, 0.69, 22.72], [-7.62, 0.69, 22.72], [-10.78, 0.69, 22.72], [-1.49, 0.69, 22.72], [-9.2, -1.63, 22.84], [-3.07, -1.63, 22.84], [-6.13, -1.85, 23.28], [-3.07, 3.48, 23.28], [-6.13, 0.1, 24.12], [-9.2, -5.24, 24.12], [-6.13, 2.06, 24.96], [-9.2, -3.28, 24.96], [-3.07, 1.83, 25.41], [-6.13, -3.5, 25.41], [-7.62, -0.48, 25.52], [-4.65, -0.48, 25.52], [-1.49, -0.48, 25.52], [-10.78, -0.48, 25.52], [-3.02, -1.7, 26.65], [-9.2, -1.66, 26.65], [-1.52, 2.47, 27.56], [-4.52, 2.33, 27.6], [-7.74, 2.28, 27.71], [-7.51, -2.6, 27.58], [-6.1, 0.01, 27.85], [-9.12, -5.06, 28.01], [-3.07, -0.11, 28.22], [-9.44, -0.13, 28.11], [-3.09, 1.84, 29.05], [-6.03, -3.49, 29.2], [-3.06, 3.74, 29.78], [-5.46, -1.6, 30.08], [-9.69, -1.72, 30.64], [-2.42, -1.27, 30.68], [-4.79, 1.27, 30.32], [-1.58, 1.21, 30.25], [-7.72, -3.83, 30.18], [-7.71, 0.46, 30.16], [-6.08, 0.01, 31.39], [-3.79, 1.22, 53.71], [-2.64, -0.73, 52.32], [-3.58, 0.87, 52.21], [-2.04, 1.77, 51.6], [-4.49, 2.48, 51.41], [-5.25, 3.81, 50.88], [-0.8, -0.39, 50.41], [-3.23, 0.28, 49.96], [-1.84, 1.44, 49.5], [-2.61, 2.77, 48.97], [-5.06, 3.46, 48.76], [-3.55, 4.35, 48.16], [-1.38, 0.63, 48.05], [-3.75, 1.28, 46.65], [-3.37, 4.0, 46.65], [-2.68, -0.69, 45.25], [-3.58, 0.94, 45.12], [-2.07, 1.81, 44.52], [-4.55, 2.48, 44.34], [-5.27, 3.85, 43.8], [-0.82, -0.34, 43.32], [-3.25, 0.31, 42.91], [-1.87, 1.46, 42.43], [-2.59, 2.82, 41.89], [-5.07, 3.5, 41.71], [-3.56, 4.38, 41.11], [-1.4, 0.66, 40.98], [-3.77, 1.31, 39.58], [-3.39, 4.04, 39.58], [-2.72, -0.65, 38.17], [-3.6, 0.98, 38.07], [-2.08, 1.84, 37.45], [-4.54, 2.54, 37.27], [-5.3, 3.88, 36.75], [-0.85, -0.31, 36.27], [-3.29, 0.38, 35.8], [-1.9, 1.54, 35.4], [-2.66, 2.86, 34.86], [-5.12, 3.56, 34.65], [-3.61, 4.48, 34.09], [-1.44, 0.71, 33.9], [-3.37, 4.06, 32.58], [-6.86, -0.56, 53.71], [-5.71, -2.51, 52.32], [-6.65, -0.9, 52.21], [-5.11, -0.01, 51.6], [-7.56, 0.7, 51.41], [-8.32, 2.03, 50.88], [-3.86, -2.17, 50.41], [-6.3, -1.49, 49.96], [-4.91, -0.34, 49.5], [-5.67, 0.99, 48.97], [-8.12, 1.68, 48.76], [-6.62, 2.57, 48.16], [-4.44, -1.15, 48.05], [-6.81, -0.5, 46.65], [-6.43, 2.23, 46.65], [-5.74, -2.46, 45.25], [-6.64, -0.84, 45.12], [-5.13, 0.03, 44.52], [-7.61, 0.71, 44.34], [-8.33, 2.07, 43.8], [-3.89, -2.12, 43.32], [-6.31, -1.47, 42.91], [-4.94, -0.32, 42.43], [-5.66, 1.04, 41.89], [-8.14, 1.72, 41.71], [-6.62, 2.6, 41.11], [-4.46, -1.12, 40.98], [-6.83, -0.47, 39.58], [-6.45, 2.26, 39.58], [-5.76, -2.41, 38.16], [-6.68, -0.8, 38.07], [-5.16, 0.08, 37.43], [-7.61, 0.76, 37.26], [-8.38, 2.1, 36.75], [-3.91, -2.1, 36.23], [-6.34, -1.41, 35.78], [-4.98, -0.21, 35.44], [-5.74, 1.08, 34.82], [-8.19, 1.78, 34.63], [-6.72, 2.75, 34.11], [-4.5, -1.03, 33.89], [-6.48, 2.34, 32.56], [-9.93, -2.34, 53.71], [-8.77, -4.28, 52.32], [-9.72, -2.68, 52.21], [-8.18, -1.79, 51.6], [-10.62, -1.08, 51.41], [-11.39, 0.25, 50.88], [-6.93, -3.95, 50.41], [-9.36, -3.27, 49.96], [-7.98, -2.12, 49.5], [-8.74, -0.79, 48.97], [-11.19, -0.1, 48.76], [-9.68, 0.79, 48.16], [-7.51, -2.93, 48.05], [-9.88, -2.28, 46.65], [-9.5, 0.45, 46.65], [-8.81, -4.24, 45.25], [-9.71, -2.62, 45.12], [-8.2, -1.75, 44.52], [-10.68, -1.07, 44.34], [-11.4, 0.29, 43.8], [-6.96, -3.89, 43.32], [-9.38, -3.25, 42.91], [-8.0, -2.1, 42.43], [-8.73, -0.73, 41.89], [-11.2, -0.06, 41.71], [-9.69, 0.82, 41.11], [-7.53, -2.9, 40.98], [-9.9, -2.25, 39.58], [-9.52, 0.48, 39.58], [-8.83, -4.19, 38.17], [-9.74, -2.58, 38.07], [-8.21, -1.71, 37.45], [-10.67, -1.01, 37.26], [-11.44, 0.32, 36.75], [-6.98, -3.87, 36.24], [-9.41, -3.19, 35.8], [-8.03, -2.04, 35.39], [-8.78, -0.71, 34.86], [-11.25, -0.0, 34.66], [-9.76, 0.91, 34.07], [-7.58, -2.85, 33.86], [-9.5, 0.37, 32.59]], "relaxed_positions_A": [[-6.1, -3.35, 6.77], [-4.82, 0.88, 7.66], [-8.08, 0.56, 7.85], [-7.88, -4.11, 7.44], [-1.65, 1.18, 8.09], [-9.76, -1.73, 7.82], [-2.96, -1.12, 7.91], [-5.9, -1.84, 8.16], [-3.19, 3.9, 8.09], [-6.18, 0.28, 8.99], [-9.23, -4.98, 9.04], [-6.24, 2.25, 9.83], [-8.96, -3.11, 9.99], [-3.22, 2.1, 10.13], [-6.1, -3.31, 10.39], [-7.44, -0.43, 10.47], [-4.58, -0.28, 10.34], [-1.37, -0.37, 10.54], [-10.65, -0.36, 10.18], [-3.06, -1.48, 11.55], [-9.2, -1.55, 11.57], [-1.58, 2.6, 12.67], [-4.55, 2.6, 12.67], [-7.71, 2.6, 12.67], [-7.62, -2.74, 12.67], [-6.13, 0.28, 12.79], [-9.2, -5.05, 12.79], [-3.07, 0.06, 13.23], [-9.2, 0.06, 13.23], [-3.07, 2.02, 14.07], [-6.13, -3.32, 14.07], [-3.07, 3.97, 14.91], [-6.13, -1.37, 14.91], [-9.2, -1.59, 15.36], [-3.07, -1.59, 15.36], [-4.55, 1.43, 15.48], [-1.58, 1.43, 15.48], [-7.62, -3.91, 15.48], [-7.71, 1.43, 15.48], [-9.2, -5.13, 16.59], [-6.13, 0.2, 16.59], [-7.71, -1.03, 17.69], [-10.69, -1.03, 17.69], [-4.65, 4.31, 17.69], [-4.55, -1.03, 17.69], [-3.07, 2.0, 17.81], [-6.13, -3.34, 17.81], [-9.2, -3.57, 18.26], [-6.13, 1.77, 18.26], [-9.2, -1.61, 19.1], [-3.07, -1.61, 19.1], [-9.2, 0.35, 19.94], [-3.07, 0.35, 19.94], [-6.13, 0.12, 20.38], [-9.2, -5.22, 20.38], [-10.69, -2.19, 20.5], [-7.71, -2.19, 20.5], [-4.55, -2.19, 20.5], [-4.65, 3.14, 20.5], [-6.13, -3.42, 21.61], [-3.07, 1.91, 21.61], [-4.65, 0.69, 22.72], [-7.62, 0.69, 22.72], [-10.78, 0.69, 22.72], [-1.49, 0.69, 22.72], [-9.2, -1.63, 22.84], [-3.07, -1.63, 22.84], [-6.13, -1.85, 23.28], [-3.07, 3.48, 23.28], [-6.13, 0.1, 24.12], [-9.2, -5.24, 24.12], [-6.13, 2.06, 24.96], [-9.2, -3.28, 24.96], [-3.07, 1.83, 25.41], [-6.13, -3.5, 25.41], [-7.62, -0.48, 25.52], [-4.65, -0.48, 25.52], [-1.49, -0.48, 25.52], [-10.78, -0.48, 25.52], [-3.03, -1.7, 26.65], [-9.21, -1.66, 26.63], [-1.54, 2.5, 27.56], [-4.53, 2.38, 27.59], [-7.72, 2.36, 27.69], [-7.52, -2.59, 27.59], [-6.1, 0.04, 27.85], [-9.13, -5.05, 28.0], [-3.08, -0.1, 28.17], [-9.42, -0.09, 28.05], [-3.09, 1.85, 29.04], [-6.05, -3.47, 29.18], [-3.07, 3.75, 29.77], [-5.52, -1.57, 30.07], [-9.7, -1.65, 30.59], [-2.41, -1.25, 30.68], [-4.79, 1.26, 30.31], [-1.56, 1.22, 30.21], [-7.72, -3.91, 30.16], [-7.7, 0.51, 30.13], [-6.09, 0.04, 31.39], [-3.83, 1.23, 53.72], [-2.68, -0.72, 52.33], [-3.62, 0.88, 52.22], [-2.08, 1.78, 51.61], [-4.53, 2.48, 51.43], [-5.29, 3.81, 50.89], [-0.83, -0.38, 50.42], [-3.27, 0.29, 49.97], [-1.88, 1.44, 49.51], [-2.64, 2.77, 48.99], [-5.1, 3.47, 48.77], [-3.59, 4.36, 48.17], [-1.41, 0.63, 48.06], [-3.78, 1.28, 46.66], [-3.4, 4.01, 46.66], [-2.71, -0.68, 45.26], [-3.62, 0.94, 45.14], [-2.1, 1.81, 44.53], [-4.58, 2.49, 44.35], [-5.3, 3.86, 43.81], [-0.86, -0.33, 43.33], [-3.28, 0.31, 42.92], [-1.91, 1.46, 42.44], [-2.63, 2.83, 41.91], [-5.11, 3.51, 41.72], [-3.59, 4.38, 41.12], [-1.43, 0.66, 40.99], [-3.8, 1.31, 39.59], [-3.42, 4.04, 39.59], [-2.73, -0.65, 38.18], [-3.63, 0.99, 38.08], [-2.09, 1.84, 37.48], [-4.55, 2.55, 37.28], [-5.31, 3.89, 36.76], [-0.86, -0.31, 36.27], [-3.29, 0.36, 35.84], [-1.9, 1.51, 35.4], [-2.67, 2.84, 34.85], [-5.13, 3.56, 34.65], [-3.57, 4.43, 34.1], [-1.45, 0.69, 33.93], [-3.38, 4.06, 32.56], [-6.9, -0.55, 53.72], [-5.75, -2.5, 52.33], [-6.69, -0.9, 52.22], [-5.15, -0.0, 51.61], [-7.59, 0.7, 51.43], [-8.36, 2.03, 50.89], [-3.9, -2.16, 50.42], [-6.33, -1.49, 49.97], [-4.95, -0.34, 49.51], [-5.71, 1.0, 48.99], [-8.16, 1.69, 48.77], [-6.66, 2.58, 48.17], [-4.48, -1.15, 48.06], [-6.85, -0.5, 46.66], [-6.47, 2.23, 46.66], [-5.78, -2.46, 45.26], [-6.68, -0.84, 45.14], [-5.17, 0.03, 44.53], [-7.65, 0.71, 44.35], [-8.37, 2.08, 43.81], [-3.93, -2.11, 43.33], [-6.35, -1.47, 42.92], [-4.97, -0.32, 42.44], [-5.7, 1.05, 41.91], [-8.17, 1.73, 41.72], [-6.66, 2.6, 41.12], [-4.5, -1.12, 40.99], [-6.87, -0.47, 39.59], [-6.49, 2.26, 39.59], [-5.77, -2.42, 38.18], [-6.71, -0.79, 38.08], [-5.17, 0.07, 37.46], [-7.62, 0.77, 37.28], [-8.39, 2.11, 36.76], [-3.93, -2.09, 36.23], [-6.35, -1.43, 35.82], [-4.98, -0.24, 35.42], [-5.75, 1.07, 34.82], [-8.2, 1.79, 34.64], [-6.69, 2.7, 34.11], [-4.5, -1.05, 33.91], [-6.47, 2.34, 32.54], [-9.96, -2.33, 53.72], [-8.81, -4.28, 52.33], [-9.75, -2.68, 52.22], [-8.21, -1.78, 51.61], [-10.66, -1.08, 51.43], [-11.42, 0.25, 50.89], [-6.97, -3.94, 50.42], [-9.4, -3.27, 49.97], [-8.01, -2.11, 49.51], [-8.78, -0.78, 48.99], [-11.23, -0.09, 48.77], [-9.72, 0.8, 48.17], [-7.55, -2.93, 48.06], [-9.92, -2.28, 46.66], [-9.54, 0.45, 46.66], [-8.85, -4.24, 45.26], [-9.75, -2.62, 45.14], [-8.24, -1.75, 44.53], [-10.72, -1.07, 44.35], [-11.44, 0.3, 43.81], [-6.99, -3.89, 43.33], [-9.42, -3.25, 42.92], [-8.04, -2.1, 42.44], [-8.76, -0.73, 41.91], [-11.24, -0.05, 41.72], [-9.73, 0.82, 41.12], [-7.57, -2.89, 40.99], [-9.94, -2.25, 39.59], [-9.56, 0.48, 39.59], [-8.84, -4.2, 38.19], [-9.77, -2.57, 38.08], [-8.22, -1.72, 37.48], [-10.68, -1.01, 37.28], [-11.45, 0.33, 36.76], [-6.99, -3.86, 36.25], [-9.41, -3.21, 35.84], [-8.03, -2.06, 35.39], [-8.8, -0.72, 34.86], [-11.26, -0.0, 34.66], [-9.72, 0.86, 34.08], [-7.57, -2.86, 33.9], [-9.47, 0.37, 32.58]], "largest_force_eV_per_A": 0.073}, "notes_on_the_results": {"warnings": ["BaBiO₃'s bare levels, and so the dipole, are those of its partly filled plane, and may be far from a real surface's. So may the line-up, where the crystals hardly bond.", "In r²SCAN's narrower gaps the two crystals' bands overlap, so charge that passes between them may make the offsets too small."]}, "run_times": ["structure search with the learned potential PET-MAD and D3 (226 atoms): 878 s on 16 vCPUs (AMD EPYC).", "r²SCAN+rVV10 potentials and edges of a bulk crystal in our DFT code, 2 runs (10 to 14 atoms): 6 s each on 16 vCPUs (AMD EPYC, Intel Xeon).", "HSE06 band edges of a bulk crystal in our DFT code, 2 runs (10 to 14 atoms): 11 to 16 s each on 16 vCPUs (AMD EPYC).", "r²SCAN+rVV10 relaxation of a slab in our DFT code, 5 runs (100 to 226 atoms): 158 to 1,278 s each on 16 vCPUs (AMD EPYC).", "r²SCAN+rVV10 single point of a slab in our DFT code, 5 runs (100 to 226 atoms): 54 to 1,104 s each on 16 vCPUs (AMD EPYC, Intel Xeon)."]}